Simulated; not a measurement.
{"material": "P-6m2 LiPd(0001) on P2₁/c Mg₃P₂O₈(011)", "family": "metals on semiconductors and insulators", "design": {"substrate": "Mg3P2O8", "film": "LiPd", "fit": 1}, "method": "One abrupt interface between two stoichiometric slabs in vacuum, at 0 K, with the film strained to the substrate. Indices are on the axes of each space group's standard setting. Each crystal was relaxed beforehand in r²SCAN+rVV10 in VASP. The learned potential PET-MAD ranked its faces and endings, and with D3 chose the arrangement, and but for magnetic metals and some other magnets set the film's thinning and inner displacements and each slab's far face, which DFT holds as they are. r²SCAN+rVV10 in our DFT code (PAW, 480 eV, dipole correction) relaxed up to 6 Å on each side of the interface, and the same atoms of each slab alone, for up to three pairs of endings. The values are those of the pair with the highest work of separation less the cost of its two cuts, which is the potential's less what the bare slabs gain in DFT. Band edges are those of the unstrained bulk crystals in HSE06, plus any spin–orbit shift from r²SCAN in VASP, lined up by the atoms' potentials in each slab's middle, and followed to the interface along any field there.", "check_against_measurements": {"summary": "The barriers were compared with published measurements on 249 pairs, whatever face was measured and with a pair's two barriers related by its measured gap, and were 0.45 eV off for electrons and 0.53 for holes (root mean square), with the largest misses on wide gaps. Their differences between two substrates under one metal beat predicting none, though for electrons only narrowly without the gaps of over 5 eV, but those between two metals on one substrate didn't: they were 0.44 eV off against 0.38, though 70% of those measured at 0.2 eV or more had the right sign. The works were compared with those of 62 pairs, mostly from liquid drops on ceramics or glass and then raised by 28% (the median by which the solid metals' calculated surface energies exceed their liquids' measured surface tensions), and were 0.76 J/m² too high on average, most of all on nitrides, SiC and diamond, and their differences were worse than predicting none (1.04 against 0.54 J/m²). The dipole is unchecked. Where two metals' barriers were calculated to differ by 0.65 eV or more, the measured difference was typically a third of that, so a ranking of metals is the calculation's, and may not hold in real contacts. The 25 electron barriers that were calculated at 0.6 eV or less, with 1.5 eV or more for holes, were 0.5 eV too low on average. About a fifth of the library was added after this comparison: most of its magnets, ordered alloys and semimetals, every crystal of over 24 atoms, and those with Pr, Nd or a noble gas. Eleven electron barriers with those metals, seven of them Cr's, were then 0.77 eV off, or 0.43 without Cr on BN, which was 2.2 eV too low. Three more were stopped unfinished.", "properties": {"electron barrier": {"bar": "missed, with an error in a change of substrate of 0.63 eV, against a bar of 0.40 and 1.31 for predicting no change", "least_change_taken_as_resolved": "0.65 eV"}, "hole barrier": {"bar": "missed, with an error in a change of substrate of 0.80 eV, against a bar of 0.40 and 1.71 for predicting no change", "least_change_taken_as_resolved": "0.8 eV"}}, "failed": {"a barrier's change between two metals on one substrate": "an error of 0.44 eV, against a bar of 0.40 and 0.38 for predicting no change", "work of separation": "an error in a change of 1.04 J/m², against a bar of 0.45 and 0.54 for predicting no change"}}, "known_limit": "Against measurements of liquid metals on crystals with a gap, this method's works of separation did worse than predicting no change. They are those of ideal, clean faces, and can be many times the measured ones, above all on diamond, SiC and nitrides.", "warnings": ["Only those faces of Mg₃P₂O₈ that have small cells were tried, so it may have one of lower energy.", "Nothing tests how far the two crystals would react in time, or whether this interface could be grown. Other faces, endings or oxygen contents can give very different values."], "substrate": {"formula": "Mg3P2O8", "space_group": "P2_1/c", "lattice_lengths_A": [5.07, 8.137, 8.786], "face": "(011)", "cells_in_the_ending": 1, "outer_planes_before_relaxing": "O, MgO at 1.0 Å, P at 1.3 Å, O₂ at 1.8 Å", "on_the_relaxed_bare_face": "each element's outermost atom lies at a depth of 0.0 Å for O, 0.9 Å for Mg and 1.2 Å for P", "hse06_gap_eV": 7.24, "r2scan_rvv10_gap_without_spin_orbit_coupling_eV": 5.93, "spin_orbit_coupling_included": false, "bare_ionisation_energy_eV": 9.14, "bare_electron_affinity_eV": 1.9}, "film": {"formula": "LiPd", "space_group": "P-6m2", "lattice_lengths_A": [2.76, 2.76, 4.127], "face": "(0001)", "cells_in_the_ending": 1, "outer_planes_before_relaxing": "Li, Pd at 2.1 Å", "on_the_relaxed_bare_face": "each element's outermost atom lies at a depth of 0.0 Å for Li and 1.9 Å for Pd", "note": "The lattice lengths are the unstrained crystal's, and the bare levels the strained film's.", "bare_work_function_eV": 3.72}, "fit": "17 cells of LiPd(0001) on 2 of Mg₃P₂O₈(011), with [52-70] along [100], in 112.3 Å² and 310 atoms; the film is strained by +2.2% and −2.0% in the plane and +0.0% along its normal", "values": {"electron_barrier_eV": 1.62, "hole_barrier_eV": 5.63, "work_of_separation_J_per_m2": 0.69, "shortest_distance_across_A": 1.87, "interface_dipole_eV": 0.21}, "standard_errors": {}, "definitions": {"electron_barrier_eV": "The substrate's conduction edge less the Fermi level.", "hole_barrier_eV": "The Fermi level less the substrate's valence edge.", "work_of_separation_J_per_m2": "The energy to part the interface into two relaxed slabs, with the film still strained.", "shortest_distance_across_A": "The shortest distance between an atom of the substrate and one of the film.", "interface_dipole_eV": "How far joining raises the film's levels against the substrate's, from where a common vacuum level puts them."}, "search": ["the learned potential PET-MAD, with D3's dispersion, relaxed 32 placings of 2 pairs of endings, and has a work of separation of 0.96 J/m² for this one", "Mg₃P₂O₈ ends, before relaxing and in one cell of its face, in O, MgO at 1.0 Å, P at 1.3 Å, O₂ at 1.8 Å", "LiPd ends, before relaxing and in one cell of its face, in Li, Pd at 2.1 Å"], "other_endings": ["in the same DFT with LiPd ending in Pd, Li at 2.1 Å, which ranks 0.31 J/m² behind: electron barrier 3.54 eV, hole barrier 3.70 eV, dipole −0.17 eV and work of separation 0.37 J/m², with a bare work function of 5.27 eV for LiPd and Pd–O nearest across (its joined cell's furthest atom, of O, moved 0.46 Å)"], "bonding": "shortest distance across 1.87 Å (Li–O, the film's atom first); contacts within 1.17 times their covalent radii and 0.7 Å of both atoms' shortest: Li–O 8.9 per nm² at 1.87–2.17 Å, Li–Mg 0.9 per nm² at 2.82 Å", "structure": {"cell_A": [[-10.14, 0.0, 0.0], [-4.549, -11.078, 0.0], [0.0, 0.0, 48.0]], "symbols": "O Mg O P O O Mg O O O O P Mg Mg P O O O O Mg O O O P O Mg Mg O P O O O Mg O O O O P Mg Mg P O O O O Mg O O O P O Mg Mg O P O O O Mg O O O O P Mg Mg P O O O O Mg O O O P O Mg Mg O P O O O Mg O O O O P Mg Mg P O O O O Mg O O P O Mg O O Mg O P O O Mg O O O O P Mg Mg P O O O O Mg O O O P O Mg Mg O P O O O Mg O O O O P Mg Mg P O O O O Mg O O O P O Mg Mg O P O O O Mg O O O O P Mg Mg P O O O O Mg O O O P O Mg Mg O P O O O Mg O O O O P Mg Mg P O O O O Mg O O P O Mg O Pd Li Pd Li Pd Li Pd Li Pd Li Pd Li Pd Li Pd Li Pd Li Pd Li Pd Li Pd Li Pd Li Pd Li Pd Li Pd Li Pd Li Pd Li Pd Li Pd Li Pd Li Pd Li Pd Li Pd Li Pd Li Pd Li Pd Li Pd Li Pd Li Pd Li Pd Li Pd Li Pd Li Pd Li Pd Li Pd Li Pd Li Pd Li Pd Li Pd Li Pd Li Pd Li Pd Li Pd Li Pd Li Pd Li Pd Li Pd Li Pd Li Pd Li Pd Li", "substrate_atoms": 208, "positions_from_the_learned_potential_A": [[-8.55, -7.84, 6.79], [-5.07, -8.48, 7.72], [-8.05, -5.51, 7.75], [-8.03, -7.02, 7.98], [-6.58, -7.43, 8.37], [-5.27, -10.2, 8.53], [-8.71, -4.2, 8.9], [-9.0, -7.41, 9.14], [-5.42, -4.86, 9.58], [-9.83, -2.54, 9.59], [-7.26, -3.06, 9.62], [-5.25, -10.28, 10.04], [-5.6, -6.91, 10.15], [-8.37, -1.38, 10.31], [-5.87, -3.48, 10.11], [-8.9, -10.67, 10.53], [-6.79, -0.23, 10.59], [-5.73, -8.96, 10.72], [-7.19, -6.25, 11.27], [-7.43, -9.72, 11.48], [-5.9, -3.51, 11.65], [-9.63, -6.29, 11.94], [-8.53, -1.79, 12.25], [-8.21, -6.69, 12.33], [-8.18, -8.22, 12.52], [-6.04, -5.25, 12.7], [-5.15, -2.46, 13.12], [-7.54, -10.6, 13.32], [-8.04, -1.04, 13.52], [-7.71, -5.99, 13.62], [-6.63, -1.45, 13.91], [-5.27, -4.16, 14.14], [-8.31, -9.1, 14.31], [-9.07, -1.46, 14.58], [-4.91, -9.93, 15.1], [-9.46, -7.57, 15.19], [-6.83, -8.23, 15.26], [-5.24, -4.24, 15.68], [-5.59, -0.88, 15.69], [-7.87, -6.42, 15.69], [-5.42, -8.59, 15.69], [-8.9, -4.6, 16.11], [-6.27, -5.27, 16.18], [-5.75, -2.9, 16.28], [-7.19, -0.29, 16.79], [-7.42, -3.73, 17.06], [-5.39, -8.67, 17.23], [-9.63, -0.31, 17.46], [-8.02, -6.84, 17.75], [-8.21, -0.71, 17.85], [-8.19, -2.24, 18.05], [-5.51, -10.37, 18.25], [-9.7, -7.56, 18.64], [-7.54, -4.62, 18.84], [-7.52, -6.14, 19.04], [-7.71, -0.01, 19.14], [-6.1, -6.55, 19.43], [-4.75, -9.26, 19.66], [-8.31, -3.12, 19.83], [-8.55, -6.56, 20.1], [-4.91, -3.95, 20.62], [-9.46, -1.59, 20.71], [-6.83, -2.25, 20.78], [-4.72, -9.34, 21.2], [-5.07, -5.98, 21.21], [-7.87, -0.44, 21.21], [-5.42, -2.61, 21.22], [-8.38, -9.7, 21.64], [-5.75, -10.37, 21.7], [-5.23, -8.0, 21.8], [-6.66, -5.39, 22.31], [-6.9, -8.83, 22.58], [-5.39, -2.69, 22.75], [-9.11, -5.41, 22.98], [-8.02, -0.87, 23.27], [-7.69, -5.81, 23.38], [-7.67, -7.34, 23.57], [-5.51, -4.39, 23.77], [-9.69, -1.62, 24.17], [-7.07, -9.72, 24.4], [-7.52, -0.17, 24.56], [-7.21, -5.06, 24.64], [-6.1, -0.59, 24.94], [-9.86, -3.31, 25.28], [-7.84, -8.2, 25.39], [-8.55, -0.6, 25.63], [-9.48, -8.99, 26.35], [-8.98, -6.63, 26.41], [-6.35, -7.25, 26.27], [-9.87, -3.39, 26.83], [-5.08, -0.15, 26.67], [-7.39, -5.44, 26.55], [-4.93, -7.55, 26.78], [-8.45, -3.79, 27.3], [-5.81, -4.47, 27.27], [-5.29, -2.11, 27.42], [-6.11, -10.4, 27.87], [-6.91, -3.08, 28.37], [-4.94, -7.5, 28.3], [-8.6, -10.72, 28.38], [-7.16, -10.78, 28.9], [-7.73, -1.48, 29.16], [-4.78, -9.27, 29.04], [-7.05, -9.72, 30.04], [-3.48, -7.84, 6.79], [-10.14, -8.48, 7.72], [-2.98, -5.51, 7.75], [-2.96, -7.02, 7.98], [-11.65, -7.43, 8.37], [-10.34, -10.2, 8.53], [-3.64, -4.2, 8.9], [-3.93, -7.41, 9.14], [-10.49, -4.86, 9.58], [-4.76, -2.54, 9.59], [-2.19, -3.06, 9.62], [-10.32, -10.28, 10.04], [-10.67, -6.91, 10.15], [-3.3, -1.38, 10.31], [-10.94, -3.48, 10.11], [-13.97, -10.67, 10.53], [-1.72, -0.23, 10.59], [-10.8, -8.96, 10.72], [-12.26, -6.25, 11.27], [-12.5, -9.72, 11.48], [-10.97, -3.51, 11.65], [-4.56, -6.29, 11.94], [-3.46, -1.79, 12.25], [-3.14, -6.69, 12.33], [-13.25, -8.22, 12.52], [-11.11, -5.25, 12.7], [-10.22, -2.46, 13.12], [-12.61, -10.6, 13.32], [-2.97, -1.04, 13.52], [-2.64, -5.99, 13.62], [-1.56, -1.45, 13.91], [-10.34, -4.16, 14.14], [-13.38, -9.1, 14.31], [-4.0, -1.46, 14.58], [-9.98, -9.93, 15.1], [-4.39, -7.57, 15.19], [-11.9, -8.23, 15.26], [-10.31, -4.24, 15.68], [-0.52, -0.88, 15.69], [-2.8, -6.42, 15.69], [-10.49, -8.59, 15.69], [-3.83, -4.6, 16.11], [-11.34, -5.27, 16.18], [-10.82, -2.9, 16.28], [-2.12, -0.29, 16.79], [-2.35, -3.73, 17.06], [-10.46, -8.67, 17.23], [-4.56, -0.31, 17.46], [-2.95, -6.84, 17.75], [-3.14, -0.71, 17.85], [-3.12, -2.24, 18.05], [-10.58, -10.37, 18.25], [-4.63, -7.56, 18.64], [-2.47, -4.62, 18.84], [-12.59, -6.14, 19.04], [-2.64, -0.01, 19.14], [-11.17, -6.55, 19.43], [-9.82, -9.26, 19.66], [-3.24, -3.12, 19.83], [-3.48, -6.56, 20.1], [-9.98, -3.95, 20.62], [-4.39, -1.59, 20.71], [-1.76, -2.25, 20.78], [-9.79, -9.34, 21.2], [-10.14, -5.98, 21.21], [-2.8, -0.44, 21.21], [-10.49, -2.61, 21.22], [-13.45, -9.7, 21.64], [-10.82, -10.37, 21.7], [-10.3, -8.0, 21.8], [-11.73, -5.39, 22.31], [-11.97, -8.83, 22.58], [-10.46, -2.69, 22.75], [-4.04, -5.41, 22.98], [-2.95, -0.87, 23.27], [-2.62, -5.81, 23.38], [-12.74, -7.34, 23.57], [-10.58, -4.39, 23.77], [-4.61, -1.63, 24.16], [-12.09, -9.71, 24.4], [-2.46, -0.17, 24.56], [-2.11, -5.09, 24.65], [-1.03, -0.55, 24.95], [-4.74, -3.34, 25.27], [-12.86, -8.19, 25.39], [-3.46, -0.63, 25.63], [-4.4, -8.93, 26.27], [-3.89, -6.57, 26.18], [-11.42, -7.3, 26.53], [-4.77, -3.43, 26.81], [-0.05, -0.04, 26.68], [-2.31, -5.42, 26.58], [-9.98, -7.65, 26.96], [-3.36, -3.78, 27.34], [-10.91, -4.42, 27.32], [-10.38, -2.06, 27.42], [-11.21, -10.67, 27.75], [-1.87, -2.94, 28.44], [-9.93, -7.74, 28.51], [-13.67, -10.62, 28.36], [-7.73, -0.01, 28.77], [-2.33, -1.11, 29.5], [-10.06, -9.61, 29.06], [-11.83, -10.29, 30.05], [-12.7, -7.87, 41.21], [-4.07, -8.28, 39.23], [-12.7, -7.87, 37.15], [-4.07, -8.25, 35.18], [-12.64, -7.83, 33.21], [-4.05, -8.18, 31.55], [-10.7, -5.91, 41.21], [-12.21, -6.33, 39.23], [-10.7, -5.92, 37.15], [-12.18, -6.26, 35.12], [-10.68, -5.91, 32.9], [-12.24, -6.25, 31.06], [-7.98, -6.56, 41.21], [-9.5, -6.98, 39.23], [-7.99, -6.57, 37.15], [-9.48, -7.0, 35.02], [-8.02, -6.59, 32.77], [-9.58, -7.05, 30.4], [-5.27, -7.21, 41.21], [-6.78, -7.63, 39.23], [-5.27, -7.22, 37.15], [-6.78, -7.6, 35.17], [-5.36, -7.18, 33.11], [-6.78, -7.93, 30.95], [-8.7, -3.96, 41.21], [-10.22, -4.37, 39.23], [-8.7, -3.96, 37.15], [-10.21, -4.39, 35.08], [-8.72, -3.94, 32.99], [-10.27, -4.25, 31.05], [-5.99, -4.61, 41.21], [-7.5, -5.02, 39.23], [-5.99, -4.61, 37.15], [-7.52, -5.05, 35.06], [-6.02, -4.62, 33.02], [-7.55, -4.95, 31.05], [-3.27, -5.26, 41.21], [-4.79, -5.68, 39.23], [-3.28, -5.27, 37.15], [-4.77, -5.66, 35.12], [-3.34, -5.3, 33.0], [-4.96, -5.74, 30.8], [-9.42, -1.35, 41.21], [-0.8, -1.77, 39.23], [-9.42, -1.36, 37.15], [-0.78, -1.77, 35.12], [-9.47, -1.34, 32.95], [-0.99, -1.67, 30.96], [-6.71, -2.0, 41.21], [-8.22, -2.42, 39.23], [-6.71, -2.01, 37.15], [-8.25, -2.42, 35.09], [-6.76, -2.0, 33.06], [-8.21, -2.27, 30.89], [-3.99, -2.65, 41.21], [-5.51, -3.07, 39.23], [-3.99, -2.66, 37.15], [-5.54, -3.1, 35.12], [-4.02, -2.67, 33.09], [-5.54, -3.09, 31.22], [-11.42, -3.3, 41.21], [-2.79, -3.72, 39.23], [-11.42, -3.31, 37.15], [-2.79, -3.71, 35.11], [-11.44, -3.3, 33.04], [-2.82, -3.81, 31.23], [-11.98, -10.47, 41.21], [-13.49, -10.89, 39.23], [-11.98, -10.48, 37.15], [-13.5, -10.93, 35.2], [-11.98, -10.47, 33.29], [-13.41, -10.67, 31.29], [-4.71, -0.05, 41.21], [-6.22, -0.46, 39.23], [-4.71, -0.05, 37.15], [-6.22, -0.52, 35.17], [-4.72, -0.08, 33.11], [-6.3, -0.33, 31.28], [-2.0, -0.7, 41.21], [-3.51, -1.11, 39.23], [-2.0, -0.7, 37.15], [-3.53, -1.12, 35.16], [-2.03, -0.71, 33.17], [-3.47, -1.22, 31.11], [-9.98, -8.52, 41.21], [-11.49, -8.93, 39.23], [-9.98, -8.52, 37.15], [-11.47, -8.92, 35.17], [-9.95, -8.52, 32.9], [-11.63, -8.95, 31.28], [-7.27, -9.17, 41.21], [-8.78, -9.59, 39.23], [-7.27, -9.18, 37.15], [-8.85, -9.62, 35.14], [-7.25, -9.15, 33.31], [-8.44, -9.68, 31.37], [-4.55, -9.82, 41.21], [-6.06, -10.24, 39.23], [-4.55, -9.83, 37.15], [-6.08, -10.26, 35.22], [-4.52, -9.81, 33.31], [-5.93, -10.21, 31.46]], "relaxed_positions_A": [[-8.55, -7.84, 6.79], [-5.07, -8.48, 7.72], [-8.05, -5.51, 7.75], [-8.03, -7.02, 7.98], [-6.58, -7.43, 8.37], [-5.27, -10.2, 8.53], [-8.71, -4.2, 8.9], [-9.0, -7.41, 9.14], [-5.42, -4.86, 9.58], [-9.83, -2.54, 9.59], [-7.26, -3.06, 9.62], [-5.25, -10.28, 10.04], [-5.6, -6.91, 10.15], [-8.37, -1.38, 10.31], [-5.87, -3.48, 10.11], [-8.9, -10.67, 10.53], [-6.79, -0.23, 10.59], [-5.73, -8.96, 10.72], [-7.19, -6.25, 11.27], [-7.43, -9.72, 11.48], [-5.9, -3.51, 11.65], [-9.63, -6.29, 11.94], [-8.53, -1.79, 12.25], [-8.21, -6.69, 12.33], [-8.18, -8.22, 12.52], [-6.04, -5.25, 12.7], [-5.15, -2.46, 13.12], [-7.54, -10.6, 13.32], [-8.04, -1.04, 13.52], [-7.71, -5.99, 13.62], [-6.63, -1.45, 13.91], [-5.27, -4.16, 14.14], [-8.31, -9.1, 14.31], [-9.07, -1.46, 14.58], [-4.91, -9.93, 15.1], [-9.46, -7.57, 15.19], [-6.83, -8.23, 15.26], [-5.24, -4.24, 15.68], [-5.59, -0.88, 15.69], [-7.87, -6.42, 15.69], [-5.42, -8.59, 15.69], [-8.9, -4.6, 16.11], [-6.27, -5.27, 16.18], [-5.75, -2.9, 16.28], [-7.19, -0.29, 16.79], [-7.42, -3.73, 17.06], [-5.39, -8.67, 17.23], [-9.63, -0.31, 17.46], [-8.02, -6.84, 17.75], [-8.21, -0.71, 17.85], [-8.19, -2.24, 18.05], [-5.51, -10.37, 18.25], [-9.7, -7.56, 18.64], [-7.54, -4.62, 18.84], [-7.52, -6.14, 19.04], [-7.71, -0.01, 19.14], [-6.1, -6.55, 19.43], [-4.75, -9.26, 19.66], [-8.31, -3.12, 19.83], [-8.55, -6.56, 20.1], [-4.91, -3.95, 20.62], [-9.46, -1.59, 20.71], [-6.83, -2.25, 20.78], [-4.72, -9.34, 21.2], [-5.07, -5.98, 21.21], [-7.87, -0.44, 21.21], [-5.42, -2.61, 21.22], [-8.38, -9.7, 21.64], [-5.75, -10.37, 21.7], [-5.23, -8.0, 21.8], [-6.66, -5.39, 22.31], [-6.9, -8.83, 22.58], [-5.39, -2.69, 22.75], [-9.11, -5.41, 22.98], [-8.02, -0.87, 23.27], [-7.69, -5.81, 23.38], [-7.67, -7.34, 23.57], [-5.51, -4.39, 23.77], [-9.7, -1.61, 24.2], [-7.06, -9.72, 24.38], [-7.53, -0.17, 24.57], [-7.21, -5.06, 24.63], [-6.11, -0.59, 24.95], [-9.87, -3.31, 25.26], [-7.84, -8.22, 25.38], [-8.56, -0.59, 25.62], [-9.52, -9.01, 26.23], [-8.99, -6.65, 26.28], [-6.36, -7.26, 26.27], [-9.88, -3.39, 26.81], [-5.09, -0.12, 26.71], [-7.4, -5.46, 26.56], [-4.93, -7.59, 26.73], [-8.46, -3.79, 27.26], [-5.82, -4.47, 27.24], [-5.31, -2.1, 27.39], [-6.07, -10.37, 27.97], [-6.92, -3.11, 28.41], [-4.87, -7.55, 28.25], [-8.56, -10.67, 28.36], [-7.16, -10.77, 28.96], [-7.76, -1.49, 29.15], [-4.72, -9.22, 29.16], [-7.11, -9.78, 30.16], [-3.48, -7.84, 6.79], [-10.14, -8.48, 7.72], [-2.98, -5.51, 7.75], [-2.96, -7.02, 7.98], [-11.65, -7.43, 8.37], [-10.34, -10.2, 8.53], [-3.64, -4.2, 8.9], [-3.93, -7.41, 9.14], [-10.49, -4.86, 9.58], [-4.76, -2.54, 9.59], [-2.19, -3.06, 9.62], [-10.32, -10.28, 10.04], [-10.67, -6.91, 10.15], [-3.3, -1.38, 10.31], [-10.94, -3.48, 10.11], [-13.97, -10.67, 10.53], [-1.72, -0.23, 10.59], [-10.8, -8.96, 10.72], [-12.26, -6.25, 11.27], [-12.5, -9.72, 11.48], [-10.97, -3.51, 11.65], [-4.56, -6.29, 11.94], [-3.46, -1.79, 12.25], [-3.14, -6.69, 12.33], [-13.25, -8.22, 12.52], [-11.11, -5.25, 12.7], [-10.22, -2.46, 13.12], [-12.61, -10.6, 13.32], [-2.97, -1.04, 13.52], [-2.64, -5.99, 13.62], [-1.56, -1.45, 13.91], [-10.34, -4.16, 14.14], [-13.38, -9.1, 14.31], [-4.0, -1.46, 14.58], [-9.98, -9.93, 15.1], [-4.39, -7.57, 15.19], [-11.9, -8.23, 15.26], [-10.31, -4.24, 15.68], [-0.52, -0.88, 15.69], [-2.8, -6.42, 15.69], [-10.49, -8.59, 15.69], [-3.83, -4.6, 16.11], [-11.34, -5.27, 16.18], [-10.82, -2.9, 16.28], [-2.12, -0.29, 16.79], [-2.35, -3.73, 17.06], [-10.46, -8.67, 17.23], [-4.56, -0.31, 17.46], [-2.95, -6.84, 17.75], [-3.14, -0.71, 17.85], [-3.12, -2.24, 18.05], [-10.58, -10.37, 18.25], [-4.63, -7.56, 18.64], [-2.47, -4.62, 18.84], [-12.59, -6.14, 19.04], [-2.64, -0.01, 19.14], [-11.17, -6.55, 19.43], [-9.82, -9.26, 19.66], [-3.24, -3.12, 19.83], [-3.48, -6.56, 20.1], [-9.98, -3.95, 20.62], [-4.39, -1.59, 20.71], [-1.76, -2.25, 20.78], [-9.79, -9.34, 21.2], [-10.14, -5.98, 21.21], [-2.8, -0.44, 21.21], [-10.49, -2.61, 21.22], [-13.45, -9.7, 21.64], [-10.82, -10.37, 21.7], [-10.3, -8.0, 21.8], [-11.73, -5.39, 22.31], [-11.97, -8.83, 22.58], [-10.46, -2.69, 22.75], [-4.04, -5.41, 22.98], [-2.95, -0.87, 23.27], [-2.62, -5.81, 23.38], [-12.74, -7.34, 23.57], [-10.58, -4.39, 23.77], [-4.62, -1.63, 24.19], [-12.09, -9.71, 24.38], [-2.46, -0.17, 24.56], [-2.12, -5.08, 24.64], [-1.04, -0.55, 24.96], [-4.74, -3.33, 25.25], [-12.87, -8.21, 25.38], [-3.47, -0.62, 25.62], [-4.43, -8.96, 26.17], [-3.91, -6.6, 26.11], [-11.44, -7.31, 26.44], [-4.78, -3.41, 26.79], [-0.05, -0.0, 26.73], [-2.34, -5.44, 26.59], [-9.99, -7.66, 26.85], [-3.36, -3.76, 27.29], [-10.92, -4.43, 27.29], [-10.39, -2.06, 27.4], [-11.18, -10.65, 27.84], [-1.88, -2.94, 28.47], [-9.91, -7.74, 28.39], [-13.63, -10.57, 28.36], [-7.72, -0.0, 28.83], [-2.36, -1.14, 29.51], [-10.03, -9.57, 29.14], [-11.86, -10.35, 30.15], [-12.7, -7.86, 41.44], [-4.07, -8.27, 39.46], [-12.7, -7.86, 37.38], [-4.06, -8.27, 35.4], [-12.66, -7.84, 33.4], [-4.04, -8.17, 31.68], [-10.7, -5.9, 41.44], [-12.21, -6.32, 39.46], [-10.7, -5.91, 37.38], [-12.17, -6.28, 35.34], [-10.68, -5.9, 33.19], [-12.19, -6.32, 31.31], [-7.99, -6.55, 41.44], [-9.5, -6.97, 39.46], [-7.99, -6.56, 37.38], [-9.48, -7.01, 35.29], [-8.04, -6.57, 33.07], [-9.58, -6.89, 30.07], [-5.27, -7.2, 41.44], [-6.78, -7.62, 39.46], [-5.27, -7.21, 37.38], [-6.78, -7.6, 35.37], [-5.36, -7.19, 33.31], [-6.8, -7.87, 31.13], [-8.71, -3.95, 41.44], [-10.22, -4.36, 39.46], [-8.71, -3.95, 37.38], [-10.21, -4.39, 35.3], [-8.72, -3.91, 33.18], [-10.26, -4.31, 31.26], [-5.99, -4.6, 41.44], [-7.5, -5.01, 39.46], [-5.99, -4.6, 37.38], [-7.52, -5.05, 35.29], [-6.03, -4.6, 33.24], [-7.53, -4.97, 31.26], [-3.28, -5.25, 41.44], [-4.79, -5.67, 39.46], [-3.28, -5.26, 37.38], [-4.77, -5.67, 35.33], [-3.34, -5.28, 33.23], [-4.9, -5.71, 31.08], [-9.42, -1.34, 41.44], [-0.8, -1.76, 39.46], [-9.43, -1.35, 37.38], [-0.78, -1.77, 35.32], [-9.47, -1.32, 33.12], [-0.98, -1.67, 31.1], [-6.71, -1.99, 41.44], [-8.22, -2.41, 39.46], [-6.71, -2.0, 37.38], [-8.22, -2.42, 35.3], [-6.77, -1.99, 33.22], [-8.23, -2.28, 30.97], [-3.99, -2.64, 41.44], [-5.51, -3.06, 39.46], [-4.0, -2.65, 37.38], [-5.52, -3.09, 35.33], [-4.03, -2.64, 33.25], [-5.55, -3.1, 31.35], [-11.42, -3.29, 41.44], [-2.79, -3.71, 39.46], [-11.42, -3.3, 37.38], [-2.78, -3.71, 35.33], [-11.44, -3.28, 33.22], [-2.79, -3.81, 31.37], [-11.98, -10.46, 41.44], [-13.49, -10.88, 39.46], [-11.98, -10.47, 37.38], [-13.49, -10.9, 35.4], [-11.98, -10.46, 33.47], [-13.38, -10.64, 31.44], [-4.71, -0.04, 41.44], [-6.23, -0.45, 39.46], [-4.71, -0.04, 37.38], [-6.2, -0.5, 35.37], [-4.72, -0.05, 33.29], [-6.28, -0.3, 31.42], [-2.0, -0.69, 41.44], [-3.51, -1.1, 39.46], [-2.0, -0.69, 37.38], [-3.51, -1.11, 35.36], [-2.04, -0.7, 33.32], [-3.48, -1.17, 31.2], [-9.98, -8.51, 41.44], [-11.5, -8.92, 39.46], [-9.98, -8.51, 37.38], [-11.44, -8.93, 35.38], [-9.96, -8.5, 33.21], [-11.53, -8.96, 31.41], [-7.27, -9.16, 41.44], [-8.78, -9.58, 39.46], [-7.27, -9.16, 37.38], [-8.82, -9.6, 35.38], [-7.26, -9.14, 33.48], [-8.51, -9.58, 31.5], [-4.55, -9.81, 41.44], [-6.07, -10.23, 39.46], [-4.55, -9.82, 37.38], [-6.06, -10.25, 35.41], [-4.54, -9.8, 33.46], [-5.96, -10.16, 31.59]], "largest_force_eV_per_A": 0.044}, "run_times": ["structure search with the learned potential PET-MAD and D3 (310 atoms): 1,519 s on 16 vCPUs (AMD EPYC).", "r²SCAN+rVV10 potentials and edges of a bulk crystal in our DFT code (26 atoms): 7 s on 16 vCPUs (AMD EPYC).", "HSE06 band edges of a bulk crystal in our DFT code (26 atoms): 28 s on 16 vCPUs (Intel Xeon).", "r²SCAN+rVV10 relaxation of a slab in our DFT code, 5 runs (102 to 310 atoms): 66 to 1,487 s each on 16 vCPUs (AMD EPYC).", "r²SCAN+rVV10 single point of a slab in our DFT code, 2 runs (310 atoms): 473 to 477 s each on 60 vCPUs (Intel Xeon).", "r²SCAN+rVV10 single point of a slab in our DFT code, 3 runs (102 to 208 atoms): 128 to 323 s each on 16 vCPUs (AMD EPYC)."]}